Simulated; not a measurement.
{"formula": "Sc5ZnSn3", "space_group": "P6_3/mcm", "property": "magnetic ground state among collinear orders", "method": {"name": "r²SCAN", "program": "dft", "known_error": "On metals with no moment on V to Ni or in an f shell in our tests, it told rightly whether a magnet has a net moment or is an antiferromagnet in 4 of 7, gave moments to 7 of 18 that have no magnetic order, and made weak magnets' moments several times too large. Its competing phases and elements may have used any of our builds. Put on one zero, their energies agreed within 0.13 meV per atom in nine of ten, but about one magnetic run in fifty ended in another state."}, "notes": ["The values leave out spin–orbit coupling."], "structure": {"cell": {"a": 8.604, "c": 6.141}, "sites": [["Sc", "4d", "1/3", "2/3", 0], ["Sc", "6g", 0.2675, 0, 0.25], ["Zn", "2b", 0, 0, 0], ["Sn", "6g", 0.6174, 0, 0.25]], "relaxed_in": "r²SCAN", "starting_structure": "a guess, made by putting other elements into another crystal's structure, and relaxing or resizing it with learned potentials"}, "values": {"magnetic_order": "none", "kind_of_order_is_decided_in_this_method": true, "net_moment_μB_per_formula_unit": 0.0}, "ground_state": {"method": "r²SCAN", "program": "dft", "energy_above_hull_meV_per_atom": 1}, "notes_on_the_results": {"notes": ["No lower state came from starting with parallel or opposed spins."]}}